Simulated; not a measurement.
{"material": "P6₃/mmc InGaO₃(11-20) on P-4m2 AlGaAs₂(100) [zincblende (110)]", "family": "junctions of semiconductors and insulators", "design": {"substrate": "AlGaAs2", "film": "InGaO3", "fit": 1}, "method": "One abrupt interface between two stoichiometric slabs in vacuum, at 0 K, with the film strained to the substrate. Indices are on the axes of each space group's standard setting. Each crystal was relaxed beforehand in r²SCAN+rVV10 in VASP. The learned potential PET-MAD ranked its faces and endings, and with D3 chose the arrangement, and but for magnetic metals and some other magnets set the film's thinning and inner displacements and each slab's far face, which DFT holds as they are. r²SCAN+rVV10 in our DFT code (PAW, 480 eV, dipole correction) relaxed up to 6 Å on each side of the interface, and the same atoms of each slab alone, for up to three pairs of endings. The values are those of the pair with the highest work of separation less the cost of its two cuts, which is the potential's less what the bare slabs gain in DFT. Band edges are those of the unstrained bulk crystals in HSE06, plus any spin–orbit shift from r²SCAN in VASP, lined up by the atoms' potentials in each slab's middle, and followed to the interface along any field there.", "check_against_measurements": {"summary": "The valence offsets were compared with published measurements on 103 pairs, whatever face was measured, and the conduction offsets on 40, many of them derived from measured gaps. They were 0.91 and 0.93 eV off (root mean square). Half of the valence offsets were within 0.38 eV, but 19 missed by over 1 eV, and the worst by 3.9 eV. Sorted afterwards, those with a face that is said to be made neutral by a partly filled plane, or with a warning of a field, did no better than predicting no change, and those with a gap of over 6 eV were about 1.2 eV off. The work and the dipole are unchecked. About a fifth of the library was added after this comparison: most of its magnets, ordered alloys and semimetals, every crystal of over 24 atoms, and those with Pr, Nd or a noble gas.", "properties": {"valence offset": {"bar": "missed, with a mean error in a change of 0.92 eV, against a bar of 0.35 and 1.76 for predicting no change", "least_change_taken_as_resolved": "0.95 eV"}, "conduction offset": {"bar": "missed, with a mean error in a change of 0.70 eV, against a bar of 0.35 and 1.42 for predicting no change", "least_change_taken_as_resolved": "0.95 eV"}}}, "warnings": ["AlGaAs₂ is a small ordered cell, which stands for a crystal whose mixed atoms are usually disordered. Its gap and band edges may differ from a random one's by a few tenths of an eV.", "Nothing tests whether the two crystals would react, or whether this interface could be grown. Other faces, endings or oxygen contents can give very different values."], "caution": "Some of these results are doubtful; see the notes after them.", "substrate": {"formula": "AlGaAs2", "space_group": "P-4m2", "lattice_lengths_A": [3.996, 3.996, 5.672], "face": "(100)", "cells_in_the_ending": 1, "outer_planes_before_relaxing": "AlAs, GaAs at 2.0 Å", "hse06_gap_eV": 1.75, "r2scan_rvv10_gap_without_spin_orbit_coupling_eV": 1.46, "spin_orbit_coupling_included": true, "bare_ionisation_energy_eV": 5.42, "bare_electron_affinity_eV": 3.67}, "film": {"formula": "InGaO3", "space_group": "P6_3/mmc", "lattice_lengths_A": [3.322, 3.322, 12.027], "face": "(11-20)", "cells_in_the_ending": 1, "outer_planes_before_relaxing": "In₂Ga₂O₆, In₂Ga₂O₆ at 1.7 Å", "note": "The lattice lengths are the unstrained crystal's, and the bare levels the strained film's.", "hse06_gap_eV": 3.3, "r2scan_rvv10_gap_without_spin_orbit_coupling_eV": 2.19, "spin_orbit_coupling_included": true, "bare_ionisation_energy_eV": 7.21, "bare_electron_affinity_eV": 3.91}, "fit": "1 cell of InGaO₃(11-20) on 3 of AlGaAs₂(100), with [1-100] along [001], in 68.0 Å² and 182 atoms; the film is strained by −0.3% and −1.4% in the plane and +1.1% along its normal", "values": {"valence_offset_eV": -3.18, "conduction_offset_eV": -1.64, "work_of_separation_J_per_m2": 1.61, "shortest_distance_across_A": 1.73, "interface_dipole_eV": -1.39, "alignment": "staggered (type II), with the lower conduction edge in InGaO₃ and the higher valence edge in AlGaAs₂"}, "standard_errors": {"valence_offset_eV": 0.2, "conduction_offset_eV": 0.2, "interface_dipole_eV": 0.2}, "definitions": {"valence_offset_eV": "The film's valence edge less the substrate's.", "conduction_offset_eV": "The film's conduction edge less the substrate's.", "work_of_separation_J_per_m2": "The energy to part the interface into two relaxed slabs, with the film still strained.", "shortest_distance_across_A": "The shortest distance between an atom of the substrate and one of the film.", "interface_dipole_eV": "How far joining raises the film's levels against the substrate's, from where a common vacuum level puts them.", "standard_errors": "Rough allowances for tied endings, a field in a slab, charge in r²SCAN's bands or a semimetal's gap on the k-mesh. They aren't statistical, and leave out the method's own error."}, "search": ["the learned potential PET-MAD, with D3's dispersion, relaxed 32 placings of 2 pairs of endings, and has a work of separation of 1.64 J/m² for this one", "AlGaAs₂ ends, before relaxing and in one cell of its face, in AlAs, GaAs at 2.0 Å", "InGaO₃ ends, before relaxing and in one cell of its face, in In₂Ga₂O₆, In₂Ga₂O₆ at 1.7 Å", "AlGaAs₂'s indices are on its ordered cell's axes, and its (100) is the (110) face of its parent zincblende"], "other_endings": ["in the same DFT with AlGaAs₂ ending in GaAs, AlAs at 2.0 Å, which ranks 0.64 J/m² behind: valence offset −2.33 eV, conduction offset −0.78 eV, dipole −0.63 eV and work of separation 0.97 J/m² (its joined cell's furthest atom, of O, moved 1.62 Å; less sure, for a rearranged joined cell)"], "bonding": "shortest distance across 1.73 Å (O–Al, the film's atom first); contacts within 1.17 times their covalent radii and 0.7 Å of both atoms' shortest: O–Al 5.9 per nm² at 1.73–1.92 Å, In–As 2.9 per nm² at 2.53–2.76 Å, Ga–As 1.5 per nm² at 2.60 Å", "structure": {"cell_A": [[0.0, 5.672, 0.0], [-11.988, 0.0, 0.0], [0.0, 0.0, 56.0]], "symbols": "Ga As Al As Ga As Al As Ga As Al As Ga As Al As Ga As Al As Ga As Al As Ga As Al As Ga As Al As Ga As Al As Ga As Al As Ga As Al As Ga As Al As Ga As Al As Ga As Al As Ga As Al As Ga As Al As Ga As Al As Ga As Al As In In Ga Ga O O O O O O In In Ga Ga O O O O O O In In Ga Ga O O O O O O In In Ga Ga O O O O O O In In Ga Ga O O O O O O In In Ga Ga O O O O O O In In Ga Ga O O O O O O In In Ga Ga O O O O O O In In Ga Ga O O O O O O In In Ga Ga O O O O O O In In Ga Ga O O O O O O", "substrate_atoms": 72, "positions_from_the_learned_potential_A": [[-7.99, 5.25, 8.14], [-6.0, 4.08, 7.45], [-5.99, 2.85, 9.58], [-7.99, 1.43, 9.7], [-7.99, 5.65, 11.69], [-5.99, 4.22, 11.65], [-5.99, 2.84, 13.67], [-7.99, 1.42, 13.67], [-7.99, 0.0, 15.67], [-5.99, 4.25, 15.67], [-5.99, 2.84, 17.67], [-7.99, 1.42, 17.67], [-7.99, 0.0, 19.67], [-5.99, 4.25, 19.67], [-5.99, 2.84, 21.66], [-7.99, 1.42, 21.66], [-7.99, 0.0, 23.66], [-5.99, 4.25, 23.66], [-6.05, 2.81, 25.66], [-8.04, 1.41, 25.65], [-7.97, 0.05, 27.71], [-6.0, 4.25, 27.64], [-5.99, 2.73, 29.55], [-8.23, 1.93, 29.16], [-4.0, 5.25, 8.14], [-2.0, 4.08, 7.45], [-2.0, 2.85, 9.58], [-4.0, 1.43, 9.7], [-3.99, 5.65, 11.69], [-2.0, 4.22, 11.65], [-2.0, 2.84, 13.67], [-4.0, 1.42, 13.67], [-4.0, 0.0, 15.67], [-2.0, 4.25, 15.67], [-2.0, 2.84, 17.67], [-4.0, 1.42, 17.67], [-4.0, 0.0, 19.67], [-2.0, 4.25, 19.67], [-2.0, 2.84, 21.66], [-4.0, 1.42, 21.66], [-4.0, 0.0, 23.66], [-2.0, 4.25, 23.66], [-1.96, 2.82, 25.62], [-3.99, 1.45, 25.61], [-3.95, 5.46, 27.39], [-1.89, 4.21, 27.59], [-2.21, 2.69, 29.5], [-4.12, 1.25, 29.27], [-0.0, 5.25, 8.14], [-9.99, 4.08, 7.45], [-9.99, 2.85, 9.58], [-0.0, 1.43, 9.7], [-11.98, 5.65, 11.69], [-9.99, 4.22, 11.65], [-9.99, 2.84, 13.67], [0.0, 1.42, 13.67], [0.0, 0.0, 15.67], [-9.99, 4.25, 15.67], [-9.99, 2.84, 17.67], [0.0, 1.42, 17.67], [0.0, 0.0, 19.67], [-9.99, 4.25, 19.67], [-9.99, 2.84, 21.66], [0.0, 1.42, 21.66], [0.0, 0.0, 23.66], [-9.99, 4.25, 23.66], [-9.98, 2.9, 25.77], [-11.95, 1.45, 25.63], [-11.92, 0.11, 27.65], [-9.99, 4.32, 27.89], [-10.56, 3.28, 30.14], [-0.07, 1.46, 29.68], [-4.36, 0.63, 48.36], [-10.35, 0.56, 48.36], [-1.67, 4.72, 48.28], [-7.66, 2.14, 48.28], [-2.04, 0.86, 48.45], [-8.03, 0.33, 48.45], [-3.54, 4.37, 48.55], [-5.78, 2.2, 48.52], [-9.53, 2.49, 48.55], [-11.77, 4.66, 48.52], [-4.78, 3.44, 46.91], [-10.78, 3.42, 46.91], [-1.69, 1.67, 46.8], [-7.69, 5.19, 46.8], [-1.6, 3.56, 46.78], [-7.6, 3.3, 46.78], [-3.67, 1.68, 46.63], [-5.72, 5.33, 46.9], [-9.66, 5.18, 46.63], [-11.71, 1.53, 46.9], [-4.77, 0.61, 45.11], [-10.76, 0.58, 45.11], [-1.73, 4.43, 45.09], [-7.72, 2.43, 45.09], [-1.65, 0.67, 45.15], [-7.64, 0.52, 45.15], [-3.67, 4.41, 45.16], [-5.77, 2.51, 45.1], [-9.67, 2.45, 45.16], [-11.76, 4.35, 45.1], [-4.71, 3.43, 43.45], [-10.71, 3.43, 43.45], [-1.71, 1.55, 43.45], [-7.71, 5.31, 43.45], [-1.71, 3.46, 43.45], [-7.71, 3.4, 43.45], [-3.67, 1.55, 43.45], [-5.76, 5.32, 43.45], [-9.66, 5.35, 43.45], [-11.75, 1.52, 43.45], [-4.71, 0.6, 41.77], [-10.71, 0.6, 41.77], [-1.71, 4.39, 41.77], [-7.71, 2.48, 41.77], [-1.71, 0.62, 41.77], [-7.71, 0.57, 41.77], [-3.67, 4.38, 41.77], [-5.76, 2.48, 41.77], [-9.66, 2.51, 41.77], [-11.75, 4.36, 41.77], [-4.71, 3.43, 40.09], [-10.71, 3.43, 40.09], [-1.71, 1.55, 40.09], [-7.71, 5.31, 40.09], [-1.71, 3.46, 40.09], [-7.71, 3.4, 40.09], [-3.67, 1.55, 40.1], [-5.76, 5.32, 40.09], [-9.66, 5.35, 40.09], [-11.75, 1.52, 40.09], [-4.71, 0.6, 38.42], [-10.71, 0.6, 38.42], [-1.71, 4.39, 38.42], [-7.71, 2.48, 38.42], [-1.71, 0.62, 38.42], [-7.71, 0.57, 38.42], [-3.67, 4.38, 38.42], [-5.76, 2.48, 38.42], [-9.66, 2.51, 38.42], [-11.75, 4.36, 38.42], [-4.71, 3.43, 36.74], [-10.71, 3.43, 36.74], [-1.71, 1.55, 36.74], [-7.71, 5.31, 36.74], [-1.71, 3.46, 36.74], [-7.71, 3.4, 36.74], [-3.67, 1.55, 36.74], [-5.76, 5.32, 36.74], [-9.66, 5.35, 36.74], [-11.75, 1.52, 36.74], [-4.68, 0.6, 35.06], [-10.72, 0.57, 35.09], [-1.76, 4.4, 35.09], [-7.74, 2.44, 35.11], [-1.76, 0.64, 35.06], [-7.67, 0.51, 35.03], [-3.71, 4.36, 34.94], [-5.79, 2.44, 35.12], [-9.66, 2.46, 35.01], [-11.78, 4.38, 35.12], [-5.07, 3.41, 33.37], [-10.84, 3.39, 33.43], [-1.71, 1.58, 33.44], [-7.77, 5.26, 33.4], [-1.46, 3.45, 33.43], [-7.52, 3.38, 33.41], [-3.75, 1.8, 33.38], [-5.61, 5.42, 33.14], [-9.75, 5.18, 33.47], [-11.7, 1.44, 33.28], [-4.22, 0.56, 31.7], [-10.4, 0.6, 31.71], [-1.41, 4.4, 31.79], [-7.76, 2.4, 31.68], [-2.11, 0.34, 32.15], [-8.11, 0.6, 31.91], [-2.71, 3.62, 30.86], [-5.94, 2.93, 31.35], [-9.63, 2.83, 31.64], [-11.59, 4.32, 31.34]], "relaxed_positions_A": [[-7.99, 5.25, 8.14], [-6.0, 4.08, 7.45], [-5.99, 2.85, 9.58], [-7.99, 1.43, 9.7], [-7.99, 5.65, 11.69], [-5.99, 4.22, 11.65], [-5.99, 2.84, 13.67], [-7.99, 1.42, 13.67], [-7.99, 0.0, 15.67], [-5.99, 4.25, 15.67], [-5.99, 2.84, 17.67], [-7.99, 1.42, 17.67], [-7.99, 0.0, 19.67], [-5.99, 4.25, 19.67], [-5.99, 2.84, 21.66], [-7.99, 1.42, 21.66], [-7.99, 0.0, 23.66], [-5.99, 4.25, 23.66], [-6.06, 2.8, 25.66], [-8.04, 1.4, 25.65], [-8.0, 0.04, 27.71], [-6.02, 4.24, 27.65], [-6.0, 2.73, 29.57], [-8.25, 1.93, 29.18], [-4.0, 5.25, 8.14], [-2.0, 4.08, 7.45], [-2.0, 2.85, 9.58], [-4.0, 1.43, 9.7], [-3.99, 5.65, 11.69], [-2.0, 4.22, 11.65], [-2.0, 2.84, 13.67], [-4.0, 1.42, 13.67], [-4.0, 0.0, 15.67], [-2.0, 4.25, 15.67], [-2.0, 2.84, 17.67], [-4.0, 1.42, 17.67], [-4.0, 0.0, 19.67], [-2.0, 4.25, 19.67], [-2.0, 2.84, 21.66], [-4.0, 1.42, 21.66], [-4.0, 0.0, 23.66], [-2.0, 4.25, 23.66], [-1.97, 2.83, 25.63], [-4.0, 1.45, 25.62], [-3.97, 5.45, 27.38], [-1.9, 4.22, 27.62], [-2.24, 2.7, 29.52], [-4.14, 1.24, 29.27], [-0.0, 5.25, 8.14], [-9.99, 4.08, 7.45], [-9.99, 2.85, 9.58], [-0.0, 1.43, 9.7], [-11.98, 5.65, 11.69], [-9.99, 4.22, 11.65], [-9.99, 2.84, 13.67], [0.0, 1.42, 13.67], [0.0, 0.0, 15.67], [-9.99, 4.25, 15.67], [-9.99, 2.84, 17.67], [0.0, 1.42, 17.67], [0.0, 0.0, 19.67], [-9.99, 4.25, 19.67], [-9.99, 2.84, 21.66], [0.0, 1.42, 21.66], [0.0, 0.0, 23.66], [-9.99, 4.25, 23.66], [-9.99, 2.9, 25.77], [-11.97, 1.46, 25.63], [-11.94, 0.13, 27.65], [-10.03, 4.34, 27.87], [-10.51, 3.29, 30.13], [-0.08, 1.5, 29.68], [-4.34, 0.63, 48.36], [-10.33, 0.56, 48.36], [-1.65, 4.72, 48.28], [-7.64, 2.14, 48.28], [-2.02, 0.86, 48.45], [-8.01, 0.33, 48.46], [-3.52, 4.38, 48.56], [-5.76, 2.2, 48.53], [-9.52, 2.49, 48.56], [-11.76, 4.66, 48.53], [-4.77, 3.44, 46.91], [-10.76, 3.43, 46.91], [-1.68, 1.67, 46.81], [-7.67, 5.19, 46.81], [-1.59, 3.56, 46.79], [-7.58, 3.31, 46.79], [-3.65, 1.68, 46.64], [-5.7, 5.33, 46.9], [-9.64, 5.18, 46.63], [-11.7, 1.53, 46.9], [-4.75, 0.61, 45.11], [-10.74, 0.59, 45.12], [-1.71, 4.43, 45.1], [-7.71, 2.43, 45.1], [-1.63, 0.67, 45.15], [-7.62, 0.52, 45.15], [-3.66, 4.41, 45.16], [-5.75, 2.51, 45.11], [-9.65, 2.46, 45.16], [-11.75, 4.35, 45.11], [-4.7, 3.43, 43.46], [-10.69, 3.43, 43.46], [-1.7, 1.55, 43.46], [-7.69, 5.31, 43.46], [-1.7, 3.46, 43.46], [-7.69, 3.41, 43.46], [-3.65, 1.55, 43.46], [-5.74, 5.32, 43.46], [-9.65, 5.35, 43.46], [-11.73, 1.52, 43.46], [-4.7, 0.6, 41.78], [-10.69, 0.6, 41.78], [-1.7, 4.39, 41.78], [-7.69, 2.48, 41.78], [-1.7, 0.62, 41.78], [-7.69, 0.57, 41.78], [-3.65, 4.38, 41.78], [-5.74, 2.48, 41.78], [-9.65, 2.51, 41.78], [-11.73, 4.36, 41.78], [-4.7, 3.43, 40.1], [-10.69, 3.43, 40.1], [-1.7, 1.55, 40.1], [-7.69, 5.31, 40.1], [-1.7, 3.46, 40.1], [-7.69, 3.41, 40.1], [-3.65, 1.55, 40.1], [-5.74, 5.32, 40.1], [-9.65, 5.35, 40.1], [-11.73, 1.52, 40.1], [-4.7, 0.6, 38.42], [-10.69, 0.6, 38.42], [-1.7, 4.39, 38.42], [-7.69, 2.48, 38.42], [-1.7, 0.62, 38.42], [-7.69, 0.57, 38.42], [-3.65, 4.38, 38.42], [-5.74, 2.48, 38.42], [-9.65, 2.51, 38.42], [-11.73, 4.36, 38.42], [-4.7, 3.43, 36.74], [-10.69, 3.43, 36.74], [-1.7, 1.55, 36.74], [-7.69, 5.31, 36.74], [-1.7, 3.46, 36.74], [-7.69, 3.41, 36.74], [-3.65, 1.55, 36.74], [-5.74, 5.32, 36.74], [-9.65, 5.35, 36.74], [-11.73, 1.52, 36.74], [-4.66, 0.61, 35.05], [-10.72, 0.58, 35.07], [-1.74, 4.4, 35.08], [-7.72, 2.44, 35.1], [-1.74, 0.65, 35.08], [-7.65, 0.52, 35.05], [-3.68, 4.36, 34.98], [-5.78, 2.45, 35.13], [-9.65, 2.47, 35.03], [-11.77, 4.38, 35.14], [-5.05, 3.41, 33.35], [-10.84, 3.4, 33.41], [-1.69, 1.58, 33.43], [-7.77, 5.26, 33.41], [-1.44, 3.45, 33.44], [-7.5, 3.39, 33.44], [-3.73, 1.8, 33.4], [-5.58, 5.43, 33.17], [-9.74, 5.18, 33.48], [-11.69, 1.44, 33.28], [-4.2, 0.56, 31.7], [-10.37, 0.59, 31.66], [-1.39, 4.39, 31.78], [-7.76, 2.41, 31.69], [-2.1, 0.32, 32.17], [-8.08, 0.62, 31.95], [-2.74, 3.6, 30.91], [-5.94, 2.95, 31.36], [-9.6, 2.87, 31.67], [-11.58, 4.3, 31.35]], "largest_force_eV_per_A": 0.022}, "notes_on_the_results": {"known_limit": "Under AlGaAs₂(100), the ordered cell's planes have unlike shares of its two mixed elements, where a random alloy's are alike. So the bare levels and the values there belong to that ordering and ending, and needn't be the alloy's. The crystals have begun to react or mix, which the values include, where atoms have lost at least half of their shortest bonds to their own crystal and are bonded to the other: 1 O of InGaO₃ (from In to Al).", "warnings": ["The slab of InGaO₃ carries a field, by which its levels are put 0.27 eV lower at the interface than in its middle. The values are less sure for that.", "In r²SCAN's narrower gaps the two crystals' bands overlap, so charge that passes between them may make the offsets too small.", "The joined cell has rearranged, moving an atom of O in InGaO₃ by 1.4 Å, and another search could end elsewhere."]}, "run_times": ["structure search with the learned potential PET-MAD and D3 (182 atoms): 625 s on 16 vCPUs (AMD EPYC).", "r²SCAN+rVV10 potentials and edges of a bulk crystal in our DFT code, 2 runs (4 to 10 atoms): 6 to 7 s each on 16 vCPUs (AMD EPYC, Intel Xeon).", "HSE06 band edges of a bulk crystal in our DFT code, 2 runs (4 to 10 atoms): 8 to 9 s each on 16 vCPUs (AMD EPYC).", "r²SCAN+rVV10 relaxation of a slab in our DFT code, 5 runs (72 to 182 atoms): 85 to 1,092 s each on 16 vCPUs (AMD EPYC, Intel Xeon).", "r²SCAN+rVV10 single point of a slab in our DFT code, 5 runs (72 to 182 atoms): 52 to 227 s each on 16 vCPUs (AMD EPYC, Intel Xeon)."]}